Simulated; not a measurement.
{"formula": "ScTiIr", "space_group": "Pnma", "property": "plasma frequency and Fermi velocity", "method": {"name": "r²SCAN", "program": "The DFT code and BoltzTraP2 26.3.1", "known_error": "In our tests on 28 metals, its plasma frequencies missed the measured ones by 13% in the median and were mostly too high, most of all in the magnets Fe and FeSn, at 1.7 and 2.6 times the measured."}, "notes": ["BoltzTraP2 interpolated the bands from 2835 irreducible k-points. The sums over the Fermi surface are at 300 K, without spin–orbit coupling. The plasma frequency is Drude's, unscreened. All electrons are taken to have one mean free path λ, which isn't calculated. Correlations that make electrons heavier are left out."], "values": {"plasma_frequency_eV": 2.69, "rms_fermi_velocity_1e5_m_per_s": 2.31, "resistivity_times_mean_free_path_1e-16_ohm_m2": 17.1, "lowest_plasma_frequency_eV": 2.11, "highest_plasma_frequency_eV": 3.18, "resistivity_times_mean_free_path_along_best_axis_1e-16_ohm_m2": 13.0, "resistivity_times_mean_free_path_along_worst_axis_1e-16_ohm_m2": 24.0}, "structure": {"cell": {"a": 6.509, "b": 4.304, "c": 7.775}, "sites": [["Sc", "4c", 0.0128, 0.25, 0.1822], ["Ti", "4c", 0.1458, 0.25, 0.573], ["Ir", "4c", 0.267, 0.25, 0.9051]], "relaxed_in": "r²SCAN", "starting_structure": "a guess, made by putting other elements into another crystal's structure, and relaxing or resizing it with learned potentials"}, "ground_state": {"method": "r²SCAN", "program": "dft", "energy_above_hull_meV_per_atom": 0, "magnetic_order": "none"}, "notes_on_the_results": {"notes": ["The plasma frequency is 3.18 eV along b, 2.66 along c and 2.11 along a, with a root mean square of 2.69. On their own k-mesh, these sums have 0.94 states per eV and atom at the Fermi level.", "The resistivity times λ is 13.0 × 10⁻¹⁶ Ω m² along b, 17.5 along c and 24.0 along a, with a harmonic mean of 17.1."]}, "run_times": {"this_property": ["r²SCAN single point with band energies, 11 runs (12 atoms, 210 k-points): from 10 s (bands at 69 k-points) to 36 s (bands at 945 k-points) on 16 vCPUs (AMD EPYC), summing to 4.5 min.", "BoltzTraP2, band interpolation and Boltzmann transport, 5 runs (12 atoms): from 4 s (8 bands, 69 irreducible k-points) to 47 s (9 bands, 2,835 irreducible k-points) on 4 vCPUs (AMD EPYC), summing to 72 s.", "Together these used 77 vCPU-minutes."]}}